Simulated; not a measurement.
{"formula": "Ba4TbPd3O12", "space_group": "C2/m", "property": "band gap", "method": {"name": "HSE06, without phonons or spin–orbit coupling", "program": "our DFT code", "known_error": "In our tests HSE06 and r²SCAN disagreed on which magnets are half-metals, as on Co₂MnSi and Co₂FeSi, and we have no test of one spin's gap against measurement."}, "notes": ["HSE06 exaggerates a metal's splitting of the spins, and can make a half-metal of one that really has no such gap, or no moments.", "The calculation keeps the crystal's symmetry, so it could miss a gap that needs orbitals or charges to order, or atoms to pair.", "Spin–orbit coupling, which is left out, can open a gap in a partly filled 4d or 5d shell.", "The remaining notes are on the crystal's structure and ground state.", "Tb is calculated as trivalent, with its 4f electrons held in the core, so their moment and levels are left out. Its PAW file is pslibrary's, regenerated with an added f projector that was set by agreement with VASP.", "Without a U, r²SCAN can turn an insulating oxide or halide with moments into a metal.", "r²SCAN can give a metal moments that are too large, or that the real one lacks, and can choose the wrong order."], "caution": "The crystal's structure or ground state is in some doubt; see the notes after the results.", "structure": {"cell": {"a": 10.161, "b": 5.852, "c": 10.802, "beta": 112.35}, "sites": [["Ba", "4i", 0.1299, 0, 0.3793], ["Ba", "4i", 0.2769, 0, 0.8601], ["Tb", "2a", 0, 0, 0], ["Pd", "2d", 0, 0.5, 0.5], ["Pd", "4i", 0.4284, 0, 0.2362], ["O", "4i", 0.2348, 0, 0.1013], ["O", "4i", 0.3785, 0, 0.6088], ["O", "8j", 0.0141, 0.259, 0.8574], ["O", "8j", 0.1147, 0.2749, 0.6401]], "relaxed_in": "r²SCAN", "starting_structure": "a guess, made by putting other elements into another crystal's structure, and relaxing or resizing it with learned potentials"}, "values": {"band_gap_eV": 0.0, "gap_of_one_spin_eV": 3.52, "sizes_of_the_largest_moments_within_atomic_spheres_μB": {"O": 0.16, "Pd": 0.12}}, "ground_state": {"method": "r²SCAN", "program": "our DFT code", "energy_above_hull_meV_per_atom": 3, "band_gap_eV": 0.0, "magnetic_order_without_4f_moments": "ferromagnetic"}, "notes_on_the_results": {"notes": ["The bands touch, cross or nearly do, so any gap is under 0.05 eV.", "The band edges aren't followed once the gap has closed, so how far the bands overlap or have crossed is unknown.", "It is a half-metal in HSE06: the majority spin has a gap of 3.52 eV, with the Fermi level about 0.3 eV above the gap's lower edge.", "In r²SCAN it is a half-metal too.", "The remaining notes are on the crystal's structure and ground state.", "The ground state's Fermi level lies about 0.2 eV below a gap of about 2.0 eV, with 1 hole between them for every 20 atoms. A functional without exact exchange, or a high symmetry, can spread out a carrier that the real crystal traps."]}, "run_times": {"this_property": ["Our DFT code, HSE06 single point with band energies, 2 runs (20 atoms, 64 k-points, spin-polarised): 17 min (bands at 8 k-points) and 33 min (bands at 11 k-points) on 16 vCPUs (Intel Xeon).", "Our DFT code, PBEsol+U single point (20 atoms, 15 k-points, spin-polarised): 25 s on 4 vCPUs (Intel Xeon).", "Our DFT code, HSE06 single point (20 atoms, 64 k-points, spin-polarised): 6.9 min on 16 vCPUs (Intel Xeon).", "Together these used 15 vCPU-hours."]}}